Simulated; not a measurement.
{"series": "Diffusion of S along the Σ9 (114)[1-10] symmetric tilt boundary of metals", "what_changes": "the host", "about": "These values are gathered from the members' own records, and the series may have further members that aren't given here. A pair of members is compared in the methods that have both. The methods disagree on it if two put it in opposite orders, each by more than any stated margin, and it's otherwise too close to tell if one is within that margin. Signs are counted likewise. A percentage is null where the mean size is within the margin. Agreement between methods doesn't show that they're right.", "quantities": [{"quantity": "activation energy in the easiest direction, in eV", "methods_and_checks": ["r²SCAN forms and saddles in the DFT code, from a learned potential's search, with the other methods as single points on those structures, scaled to their own lattices. They're at 0 K, with one defect in a small periodic cell. Each activation energy counts from the lowest state in its own cell, so a boundary that binds the mover can have a higher one than the crystal and still carry more. H, B, C, N and O were made to travel only as interstitials. This sort missed its lab check, of activation energies in metals. Differences between guests in one metal were off by 0.41 eV, or 148% of their measured size. Differences between metals' self-diffusion were off by 0.50 eV, or 54% of their measured size. Most guests' measurements are of the triple product, which includes segregation, and were compared with the route's top over the guest in the perfect crystal. The median of three of our higher-energy boundaries stood for a polycrystal. Each was taken in its easiest direction, though a real polycrystal needs the harder ones too."], "members": [{"member": "Cu (fcc)", "r²SCAN": 1.11, "PBEsol": 1.26, "RPBE": 0.94}, {"member": "Mo (bcc)", "r²SCAN": 1.32, "PBEsol": 1.28, "RPBE": 1.21}, {"member": "Rh (fcc)", "r²SCAN": 1.01, "PBEsol": 1.15, "RPBE": 0.92}, {"member": "W (bcc)", "r²SCAN": 1.44, "PBEsol": 1.4, "RPBE": 1.34}, {"member": "Ir (fcc)", "r²SCAN": 0.96, "PBEsol": 0.94, "RPBE": 0.87}], "agreement": {"margin": 0.05, "all methods": {"on_each_member's_sign": {"agree": 5, "disagree": 0}, "on_each_pair's_order": {"agree": 7, "disagree": 0, "too_close_to_tell": 3}}, "PBEsol against r²SCAN": {"on_each_member's_sign": {"agree": 5, "disagree": 0}, "on_each_pair's_order": {"agree": 8, "disagree": 0, "too_close_to_tell": 2}, "mean_difference": 0.038, "mean_absolute_difference_as_percent_of_the_mean_size": 6.7, "mean_absolute_difference_in_changes_between_members_as_percent_of_their_mean_size": 44.1}, "RPBE against r²SCAN": {"on_each_member's_sign": {"agree": 5, "disagree": 0}, "on_each_pair's_order": {"agree": 8, "disagree": 0, "too_close_to_tell": 2}, "mean_difference": -0.112, "mean_absolute_difference_as_percent_of_the_mean_size": 9.6, "mean_absolute_difference_in_changes_between_members_as_percent_of_their_mean_size": 14.2}}}, {"quantity": "segregation energy of the lowest state, in eV (negative where it's bound)", "methods_and_checks": ["r²SCAN forms and saddles in the DFT code, from a learned potential's search, with the other methods as single points on those structures, scaled to their own lattices. They're at 0 K, with one defect in a small periodic cell. Each activation energy counts from the lowest state in its own cell, so a boundary that binds the mover can have a higher one than the crystal and still carry more. H, B, C, N and O were made to travel only as interstitials. This sort missed its lab check, of activation energies in metals. Differences between guests in one metal were off by 0.41 eV, or 148% of their measured size. Differences between metals' self-diffusion were off by 0.50 eV, or 54% of their measured size. Most guests' measurements are of the triple product, which includes segregation, and were compared with the route's top over the guest in the perfect crystal. The median of three of our higher-energy boundaries stood for a polycrystal. Each was taken in its easiest direction, though a real polycrystal needs the harder ones too."], "members": [{"member": "Cu (fcc)", "r²SCAN": -0.51, "PBEsol": -0.49, "RPBE": -0.41}, {"member": "Mo (bcc)", "r²SCAN": -2.85, "PBEsol": -2.54, "RPBE": -2.55}, {"member": "Rh (fcc)", "r²SCAN": -1.01, "PBEsol": -0.95, "RPBE": -0.86}, {"member": "W (bcc)", "r²SCAN": -3.71, "PBEsol": -3.29, "RPBE": -3.22}, {"member": "Ir (fcc)", "r²SCAN": -1.75, "PBEsol": -1.78, "RPBE": -1.56}], "agreement": {"margin": 0.05, "all methods": {"on_each_member's_sign": {"agree": 5, "disagree": 0}, "on_each_pair's_order": {"agree": 10, "disagree": 0}}, "PBEsol against r²SCAN": {"on_each_member's_sign": {"agree": 5, "disagree": 0}, "on_each_pair's_order": {"agree": 10, "disagree": 0}, "mean_difference": 0.156, "mean_absolute_difference_as_percent_of_the_mean_size": 8.5, "mean_absolute_difference_in_changes_between_members_as_percent_of_their_mean_size": 14.4}, "RPBE against r²SCAN": {"on_each_member's_sign": {"agree": 5, "disagree": 0}, "on_each_pair's_order": {"agree": 10, "disagree": 0}, "mean_difference": 0.246, "mean_absolute_difference_as_percent_of_the_mean_size": 12.5, "mean_absolute_difference_in_changes_between_members_as_percent_of_their_mean_size": 11.3}}}, {"quantity": "activation energy in the easiest direction less the perfect crystal's, in eV", "methods_and_checks": ["r²SCAN forms and saddles in the DFT code, from a learned potential's search, with the other methods as single points on those structures, scaled to their own lattices. They're at 0 K, with one defect in a small periodic cell. Each activation energy counts from the lowest state in its own cell, so a boundary that binds the mover can have a higher one than the crystal and still carry more. H, B, C, N and O were made to travel only as interstitials. This sort missed its lab check, of activation energies in metals. Differences between guests in one metal were off by 0.41 eV, or 148% of their measured size. Differences between metals' self-diffusion were off by 0.50 eV, or 54% of their measured size. Most guests' measurements are of the triple product, which includes segregation, and were compared with the route's top over the guest in the perfect crystal. The median of three of our higher-energy boundaries stood for a polycrystal. Each was taken in its easiest direction, though a real polycrystal needs the harder ones too."], "members": [{"member": "Cu (fcc)", "r²SCAN": -0.37, "PBEsol": -0.36, "RPBE": -0.34}, {"member": "Mo (bcc)", "r²SCAN": -1.57, "PBEsol": -1.83, "RPBE": -1.54}, {"member": "Rh (fcc)", "r²SCAN": -1.16, "PBEsol": -1.36, "RPBE": -1.15}, {"member": "W (bcc)", "r²SCAN": -2.22, "PBEsol": -2.46, "RPBE": -2.23}, {"member": "Ir (fcc)", "r²SCAN": -1.76, "PBEsol": -2.08, "RPBE": -1.75}], "agreement": {"margin": 0.05, "all methods": {"on_each_member's_sign": {"agree": 5, "disagree": 0}, "on_each_pair's_order": {"agree": 10, "disagree": 0}}, "PBEsol against r²SCAN": {"on_each_member's_sign": {"agree": 5, "disagree": 0}, "on_each_pair's_order": {"agree": 10, "disagree": 0}, "mean_difference": -0.202, "mean_absolute_difference_as_percent_of_the_mean_size": 14.5, "mean_absolute_difference_in_changes_between_members_as_percent_of_their_mean_size": 16.7}, "RPBE against r²SCAN": {"on_each_member's_sign": {"agree": 5, "disagree": 0}, "on_each_pair's_order": {"agree": 10, "disagree": 0}, "mean_difference": 0.014, "mean_absolute_difference_as_percent_of_the_mean_size": 1.3, "mean_absolute_difference_in_changes_between_members_as_percent_of_their_mean_size": 2.3}}}, {"quantity": "activation energy of that mover's dilute flux in the easiest direction less the perfect crystal's, in eV (with the segregation energy counted)", "methods_and_checks": ["r²SCAN forms and saddles in the DFT code, from a learned potential's search, with the other methods as single points on those structures, scaled to their own lattices. They're at 0 K, with one defect in a small periodic cell. Each activation energy counts from the lowest state in its own cell, so a boundary that binds the mover can have a higher one than the crystal and still carry more. H, B, C, N and O were made to travel only as interstitials. This sort missed its lab check, of activation energies in metals. Differences between guests in one metal were off by 0.41 eV, or 148% of their measured size. Differences between metals' self-diffusion were off by 0.50 eV, or 54% of their measured size. Most guests' measurements are of the triple product, which includes segregation, and were compared with the route's top over the guest in the perfect crystal. The median of three of our higher-energy boundaries stood for a polycrystal. Each was taken in its easiest direction, though a real polycrystal needs the harder ones too."], "members": [{"member": "Cu (fcc)", "r²SCAN": -0.88, "PBEsol": -0.85, "RPBE": -0.75}, {"member": "Mo (bcc)", "r²SCAN": -4.41, "PBEsol": -4.38, "RPBE": -4.09}, {"member": "Rh (fcc)", "r²SCAN": -2.17, "PBEsol": -2.31, "RPBE": -2.02}, {"member": "W (bcc)", "r²SCAN": -5.93, "PBEsol": -5.75, "RPBE": -5.45}, {"member": "Ir (fcc)", "r²SCAN": -3.5, "PBEsol": -3.85, "RPBE": -3.31}], "agreement": {"margin": 0.05, "all methods": {"on_each_member's_sign": {"agree": 5, "disagree": 0}, "on_each_pair's_order": {"agree": 10, "disagree": 0}}, "PBEsol against r²SCAN": {"on_each_member's_sign": {"agree": 5, "disagree": 0}, "on_each_pair's_order": {"agree": 10, "disagree": 0}, "mean_difference": -0.05, "mean_absolute_difference_as_percent_of_the_mean_size": 4.3, "mean_absolute_difference_in_changes_between_members_as_percent_of_their_mean_size": 10.0}, "RPBE against r²SCAN": {"on_each_member's_sign": {"agree": 5, "disagree": 0}, "on_each_pair's_order": {"agree": 10, "disagree": 0}, "mean_difference": 0.254, "mean_absolute_difference_as_percent_of_the_mean_size": 7.5, "mean_absolute_difference_in_changes_between_members_as_percent_of_their_mean_size": 7.1}}}]}